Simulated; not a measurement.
{"material": "P-6m2 ZrTe(11-20) on Pnma SrIn₂O₄(100)", "family": "metals on semiconductors and insulators", "design": {"substrate": "SrIn2O4", "film": "ZrTe", "fit": 1}, "method": "One abrupt interface between two stoichiometric slabs in vacuum, at 0 K, with the film strained to the substrate. Indices are on the axes of each space group's standard setting. Each crystal was relaxed beforehand in r²SCAN+rVV10 in VASP. The learned potential PET-MAD ranked its faces and endings, and with D3 chose the arrangement, and but for magnetic metals and some other magnets set the film's thinning and inner displacements and each slab's far face, which DFT holds as they are. r²SCAN+rVV10 in our DFT code (PAW, 480 eV, dipole correction) relaxed up to 6 Å on each side of the interface, and the same atoms of each slab alone, for up to three pairs of endings. The values are those of the pair with the highest work of separation less the cost of its two cuts, which is the potential's less what the bare slabs gain in DFT. Band edges are those of the unstrained bulk crystals in HSE06, plus any spin–orbit shift from r²SCAN in VASP, lined up by the atoms' potentials in each slab's middle, and followed to the interface along any field there.", "check_against_measurements": {"summary": "The barriers were compared with published measurements on 249 pairs, whatever face was measured and with a pair's two barriers related by its measured gap, and were 0.45 eV off for electrons and 0.53 for holes (root mean square), with the largest misses on wide gaps. Their differences between two substrates under one metal beat predicting none, though for electrons only narrowly without the gaps of over 5 eV, but those between two metals on one substrate didn't: they were 0.44 eV off against 0.38, though 70% of those measured at 0.2 eV or more had the right sign. The works were compared with those of 62 pairs, mostly from liquid drops on ceramics or glass and then raised by 28% (the median by which the solid metals' calculated surface energies exceed their liquids' measured surface tensions), and were 0.76 J/m² too high on average, most of all on nitrides, SiC and diamond, and their differences were worse than predicting none (1.04 against 0.54 J/m²). The dipole is unchecked. Where two metals' barriers were calculated to differ by 0.65 eV or more, the measured difference was typically a third of that, so a ranking of metals is the calculation's, and may not hold in real contacts. The 25 electron barriers that were calculated at 0.6 eV or less, with 1.5 eV or more for holes, were 0.5 eV too low on average. About a fifth of the library was added after this comparison: most of its magnets, ordered alloys and semimetals, every crystal of over 24 atoms, and those with Pr, Nd or a noble gas. Eleven electron barriers with those metals, seven of them Cr's, were then 0.77 eV off, or 0.43 without Cr on BN, which was 2.2 eV too low. Three more were stopped unfinished.", "properties": {"electron barrier": {"bar": "missed, with an error in a change of substrate of 0.63 eV, against a bar of 0.40 and 1.31 for predicting no change", "least_change_taken_as_resolved": "0.65 eV"}, "hole barrier": {"bar": "missed, with an error in a change of substrate of 0.80 eV, against a bar of 0.40 and 1.71 for predicting no change", "least_change_taken_as_resolved": "0.8 eV"}}, "failed": {"a barrier's change between two metals on one substrate": "an error of 0.44 eV, against a bar of 0.40 and 0.38 for predicting no change", "work of separation": "an error in a change of 1.04 J/m², against a bar of 0.45 and 0.54 for predicting no change"}}, "known_limit": "Against measurements of liquid metals on crystals with a gap, this method's works of separation did worse than predicting no change. They are those of ideal, clean faces, and can be many times the measured ones, above all on diamond, SiC and nitrides.", "warnings": ["Only those faces of SrIn₂O₄ that have small cells were tried, so it may have one of lower energy.", "Nothing tests how far the two crystals would react in time, or whether this interface could be grown. Other faces, endings or oxygen contents can give very different values."], "caution": "Some of these results are doubtful; see the notes after them.", "substrate": {"formula": "SrIn2O4", "space_group": "Pnma", "lattice_lengths_A": [9.829, 3.275, 11.516], "face": "(100)", "cells_in_the_ending": 1, "outer_planes_before_relaxing": "O, In₂O at 0.4 Å, O at 1.0 Å, O at 1.4 Å", "on_the_relaxed_bare_face": "each element's outermost atom lies at a depth of 0.0 Å for O, 0.4 Å for In and 3.5 Å for Sr", "hse06_gap_eV": 3.49, "r2scan_rvv10_gap_without_spin_orbit_coupling_eV": 2.58, "spin_orbit_coupling_included": true, "bare_ionisation_energy_eV": 7.34, "bare_electron_affinity_eV": 3.85}, "film": {"formula": "ZrTe", "space_group": "P-6m2", "lattice_lengths_A": [3.785, 3.785, 3.873], "face": "(11-20)", "cells_in_the_ending": 1, "outer_planes_before_relaxing": "ZrTe, ZrTe at 1.9 Å", "on_the_relaxed_bare_face": "each element's outermost atom lies at a depth of 0.0 Å for Te and 0.9 Å for Zr", "note": "The lattice lengths are the unstrained crystal's, and the bare levels the strained film's.", "bare_work_function_eV": 3.7}, "fit": "3 cells of ZrTe(11-20) on 2 of SrIn₂O₄(100), with [1-100] along [010], in 75.4 Å² and 154 atoms; the film is strained by −0.1% and −0.9% in the plane and +0.5% along its normal", "values": {"electron_barrier_eV": -0.11, "hole_barrier_eV": 3.59, "work_of_separation_J_per_m2": 2.17, "shortest_distance_across_A": 1.93, "interface_dipole_eV": -0.05}, "standard_errors": {"electron_barrier_eV": 0.2, "hole_barrier_eV": 0.2, "interface_dipole_eV": 0.2}, "definitions": {"electron_barrier_eV": "The substrate's conduction edge less the Fermi level.", "hole_barrier_eV": "The Fermi level less the substrate's valence edge.", "work_of_separation_J_per_m2": "The energy to part the interface into two relaxed slabs, with the film still strained.", "shortest_distance_across_A": "The shortest distance between an atom of the substrate and one of the film.", "interface_dipole_eV": "How far joining raises the film's levels against the substrate's, from where a common vacuum level puts them.", "standard_errors": "Rough allowances for tied endings, a field in a slab, charge in r²SCAN's bands or a semimetal's gap on the k-mesh. They aren't statistical, and leave out the method's own error."}, "search": ["the learned potential PET-MAD, with D3's dispersion, relaxed 30 placings of 3 pairs of endings, and has a work of separation of 2.30 J/m² for this one", "SrIn₂O₄ ends, before relaxing and in one cell of its face, in O, In₂O at 0.4 Å, O at 1.0 Å, O at 1.4 Å", "ZrTe ends, before relaxing and in one cell of its face, in ZrTe, ZrTe at 1.9 Å"], "other_endings": ["in the same DFT with SrIn₂O₄ ending in O, Sr₂ at 0.4 Å, O at 0.8 Å, O at 1.7 Å, which ranks 0.91 J/m² behind: electron barrier −0.32 eV, hole barrier 3.81 eV, dipole +2.41 eV and work of separation 1.26 J/m², with a bare ionisation energy of 5.09 eV for SrIn₂O₄ and Zr–O nearest across (its joined cell's furthest atom, of Zr, moved 2.68 Å; less sure, for charge in r²SCAN's own bands, a negative barrier, states deep in a bare slab's gap, a rearranged joined cell and the start of a reaction or of mixing)", "in the same DFT with SrIn₂O₄ ending in Sr, O at 0.4 Å, O at 1.2 Å, In₂O at 1.6 Å (the cut goes through a plane of Sr₂, and leaves it partly filled, with Sr), which ranks 1.11 J/m² behind: electron barrier 0.04 eV, hole barrier 3.44 eV, dipole +1.68 eV and work of separation 0.92 J/m², with a bare ionisation energy of 5.46 eV for SrIn₂O₄ and Zr–O nearest across (its joined cell's furthest atom, of O, moved 1.55 Å; less sure, for charge in r²SCAN's own bands, a rearranged joined cell and the start of a reaction or of mixing)"], "bonding": "shortest distance across 1.93 Å (Zr–O, the film's atom first); contacts within 1.17 times their covalent radii and 0.7 Å of both atoms' shortest: Zr–O 5.3 per nm² at 1.93–2.01 Å, Te–In 1.3 per nm² at 2.88 Å, Zr–In 2.7 per nm² at 2.95–3.19 Å", "structure": {"cell_A": [[6.55, 0.0, 0.0], [0.0, 11.516, 0.0], [0.0, 0.0, 46.08]], "symbols": "O Sr Sr O O In O In O O In O In O O Sr Sr O O In O In O O In O In O O Sr Sr O O In O In O O In O In O O Sr Sr O O In O In O O In O In O O Sr Sr O O In O In O O In O In O O Sr Sr O O In O In O O In O In O O Sr Sr O O In O In O O In O In O O Sr Sr O O In O In O O In O In O Zr Te Zr Te Zr Te Zr Te Zr Te Zr Te Zr Te Zr Te Zr Te Zr Te Zr Te Zr Te Zr Te Zr Te Zr Te Zr Te Zr Te Zr Te Zr Te Zr Te Zr Te", "substrate_atoms": 112, "positions_from_the_learned_potential_A": [[2.46, 7.84, 6.74], [0.82, 9.39, 6.94], [2.46, 3.89, 7.24], [0.82, 2.05, 7.47], [0.82, 5.4, 8.2], [2.45, 6.97, 8.6], [2.46, 10.64, 8.52], [2.46, 1.25, 8.72], [0.82, 8.21, 9.33], [2.46, 3.24, 9.7], [0.82, 10.22, 10.08], [0.82, 0.82, 10.21], [0.82, 4.53, 10.24], [2.46, 5.98, 10.58], [2.46, 9.62, 11.45], [0.82, 7.52, 11.82], [2.46, 1.76, 11.93], [0.82, 3.83, 12.3], [0.82, 0.24, 13.14], [2.46, 10.29, 13.53], [2.46, 6.62, 13.54], [2.46, 4.48, 13.64], [0.82, 9.01, 14.11], [2.46, 2.5, 14.55], [0.82, 7.04, 15.02], [0.82, 4.9, 15.12], [0.82, 1.22, 15.13], [2.46, 11.28, 15.52], [2.46, 7.68, 16.36], [0.82, 9.76, 16.73], [2.46, 4.0, 16.84], [0.82, 1.93, 17.21], [0.82, 5.52, 18.05], [2.46, 6.98, 18.45], [2.46, 10.66, 18.45], [2.46, 1.28, 18.56], [0.82, 8.26, 19.02], [2.46, 3.25, 19.46], [0.82, 10.24, 19.93], [0.82, 0.86, 20.04], [0.82, 4.53, 20.04], [2.46, 5.93, 20.6], [2.46, 9.62, 21.28], [0.79, 7.58, 21.63], [2.48, 1.74, 21.67], [0.8, 3.78, 22.1], [0.96, 0.34, 23.04], [2.45, 10.27, 23.38], [2.41, 6.8, 23.36], [2.44, 4.81, 22.95], [0.79, 9.02, 23.7], [2.56, 2.31, 25.6], [0.81, 7.27, 24.92], [1.11, 4.53, 24.69], [0.8, 1.22, 24.95], [2.42, 11.16, 25.65], [5.73, 7.84, 6.74], [4.09, 9.39, 6.94], [5.73, 3.89, 7.24], [4.09, 2.05, 7.47], [4.09, 5.4, 8.2], [5.73, 6.97, 8.6], [5.73, 10.64, 8.52], [5.73, 1.25, 8.72], [4.09, 8.21, 9.33], [5.73, 3.24, 9.7], [4.09, 10.22, 10.08], [4.09, 0.82, 10.21], [4.09, 4.53, 10.24], [5.73, 5.98, 10.58], [5.73, 9.62, 11.45], [4.09, 7.52, 11.82], [5.73, 1.76, 11.93], [4.09, 3.83, 12.3], [4.09, 0.24, 13.14], [5.73, 10.29, 13.53], [5.73, 6.62, 13.54], [5.73, 4.48, 13.64], [4.09, 9.01, 14.11], [5.73, 2.5, 14.55], [4.09, 7.04, 15.02], [4.09, 4.9, 15.12], [4.09, 1.22, 15.13], [5.73, 11.28, 15.52], [5.73, 7.68, 16.36], [4.09, 9.76, 16.73], [5.73, 4.0, 16.84], [4.09, 1.93, 17.21], [4.09, 5.52, 18.05], [5.73, 6.98, 18.45], [5.73, 10.66, 18.45], [5.73, 1.28, 18.56], [4.09, 8.26, 19.02], [5.73, 3.25, 19.46], [4.09, 10.24, 19.93], [4.09, 0.86, 20.04], [4.09, 4.53, 20.04], [5.73, 6.01, 20.48], [5.72, 9.69, 21.31], [4.13, 7.56, 21.74], [5.73, 1.75, 21.77], [4.1, 3.81, 22.14], [3.97, 0.31, 23.12], [5.7, 10.29, 23.41], [5.7, 6.54, 23.7], [5.7, 4.43, 23.69], [4.07, 8.99, 23.82], [5.7, 2.42, 24.28], [3.89, 7.32, 25.21], [3.84, 4.73, 24.82], [4.22, 1.08, 25.14], [5.81, 11.26, 25.24], [1.63, 10.96, 38.44], [6.22, 1.37, 39.34], [5.48, 10.96, 37.11], [3.24, 1.37, 37.06], [2.13, 10.96, 35.14], [6.5, 1.36, 35.17], [5.45, 10.96, 33.25], [3.27, 1.37, 33.25], [2.16, 10.97, 31.38], [6.53, 1.37, 31.37], [5.36, 10.97, 29.55], [3.12, 1.35, 29.34], [1.89, 10.85, 27.52], [6.31, 1.44, 27.67], [1.63, 3.29, 38.44], [6.22, 5.2, 39.34], [5.48, 3.29, 37.11], [3.24, 5.21, 37.06], [2.13, 3.29, 35.14], [6.5, 5.2, 35.17], [5.45, 3.28, 33.25], [3.27, 5.2, 33.25], [2.17, 3.28, 31.38], [6.54, 5.21, 31.37], [5.35, 3.32, 29.6], [3.12, 5.16, 29.27], [2.44, 4.29, 26.05], [6.29, 5.19, 27.5], [1.63, 7.13, 38.44], [6.22, 9.04, 39.34], [5.48, 7.12, 37.11], [3.24, 9.04, 37.06], [2.13, 7.12, 35.14], [6.5, 9.04, 35.17], [5.45, 7.12, 33.25], [3.27, 9.04, 33.25], [2.17, 7.11, 31.33], [6.53, 9.04, 31.36], [5.4, 7.11, 29.48], [3.2, 9.06, 29.43], [1.86, 7.25, 27.67], [6.16, 9.07, 27.42]], "relaxed_positions_A": [[2.46, 7.84, 6.74], [0.82, 9.39, 6.94], [2.46, 3.89, 7.24], [0.82, 2.05, 7.47], [0.82, 5.4, 8.2], [2.45, 6.97, 8.6], [2.46, 10.64, 8.52], [2.46, 1.25, 8.72], [0.82, 8.21, 9.33], [2.46, 3.24, 9.7], [0.82, 10.22, 10.08], [0.82, 0.82, 10.21], [0.82, 4.53, 10.24], [2.46, 5.98, 10.58], [2.46, 9.62, 11.45], [0.82, 7.52, 11.82], [2.46, 1.76, 11.93], [0.82, 3.83, 12.3], [0.82, 0.24, 13.14], [2.46, 10.29, 13.53], [2.46, 6.62, 13.54], [2.46, 4.48, 13.64], [0.82, 9.01, 14.11], [2.46, 2.5, 14.55], [0.82, 7.04, 15.02], [0.82, 4.9, 15.12], [0.82, 1.22, 15.13], [2.46, 11.28, 15.52], [2.46, 7.68, 16.36], [0.82, 9.76, 16.73], [2.46, 4.0, 16.84], [0.82, 1.93, 17.21], [0.82, 5.52, 18.05], [2.46, 6.98, 18.45], [2.46, 10.66, 18.45], [2.46, 1.28, 18.56], [0.82, 8.26, 19.02], [2.46, 3.25, 19.46], [0.82, 10.24, 19.93], [0.82, 0.86, 20.04], [0.82, 4.53, 20.04], [2.46, 5.95, 20.54], [2.46, 9.63, 21.26], [0.79, 7.57, 21.63], [2.47, 1.74, 21.69], [0.82, 3.78, 22.09], [0.96, 0.36, 23.05], [2.45, 10.27, 23.39], [2.41, 6.8, 23.32], [2.44, 4.8, 23.0], [0.79, 9.02, 23.66], [2.56, 2.32, 25.54], [0.81, 7.27, 24.89], [1.1, 4.57, 24.71], [0.77, 1.19, 24.99], [2.46, 11.17, 25.62], [5.73, 7.84, 6.74], [4.09, 9.39, 6.94], [5.73, 3.89, 7.24], [4.09, 2.05, 7.47], [4.09, 5.4, 8.2], [5.73, 6.97, 8.6], [5.73, 10.64, 8.52], [5.73, 1.25, 8.72], [4.09, 8.21, 9.33], [5.73, 3.24, 9.7], [4.09, 10.22, 10.08], [4.09, 0.82, 10.21], [4.09, 4.53, 10.24], [5.73, 5.98, 10.58], [5.73, 9.62, 11.45], [4.09, 7.52, 11.82], [5.73, 1.76, 11.93], [4.09, 3.83, 12.3], [4.09, 0.24, 13.14], [5.73, 10.29, 13.53], [5.73, 6.62, 13.54], [5.73, 4.48, 13.64], [4.09, 9.01, 14.11], [5.73, 2.5, 14.55], [4.09, 7.04, 15.02], [4.09, 4.9, 15.12], [4.09, 1.22, 15.13], [5.73, 11.28, 15.52], [5.73, 7.68, 16.36], [4.09, 9.76, 16.73], [5.73, 4.0, 16.84], [4.09, 1.93, 17.21], [4.09, 5.52, 18.05], [5.73, 6.98, 18.45], [5.73, 10.66, 18.45], [5.73, 1.28, 18.56], [4.09, 8.26, 19.02], [5.73, 3.25, 19.46], [4.09, 10.24, 19.93], [4.09, 0.86, 20.04], [4.09, 4.53, 20.04], [5.73, 6.0, 20.45], [5.72, 9.68, 21.28], [4.13, 7.55, 21.76], [5.74, 1.77, 21.79], [4.1, 3.82, 22.14], [3.98, 0.31, 23.08], [5.7, 10.29, 23.39], [5.73, 6.54, 23.62], [5.69, 4.43, 23.74], [4.08, 8.99, 23.8], [5.69, 2.42, 24.29], [3.88, 7.38, 25.25], [3.83, 4.78, 24.86], [4.19, 1.06, 25.1], [5.78, 11.27, 25.23], [1.57, 10.96, 38.48], [6.16, 1.36, 39.38], [5.41, 10.96, 37.15], [3.18, 1.36, 37.1], [2.07, 10.96, 35.18], [6.44, 1.36, 35.2], [5.39, 10.96, 33.29], [3.21, 1.36, 33.29], [2.13, 10.97, 31.39], [6.49, 1.37, 31.42], [5.35, 10.98, 29.56], [3.12, 1.35, 29.38], [2.02, 10.84, 27.54], [6.38, 1.42, 27.71], [1.57, 3.28, 38.48], [6.16, 5.2, 39.38], [5.41, 3.28, 37.15], [3.18, 5.2, 37.1], [2.07, 3.28, 35.18], [6.44, 5.2, 35.2], [5.39, 3.28, 33.29], [3.21, 5.2, 33.29], [2.13, 3.29, 31.38], [6.48, 5.2, 31.4], [5.37, 3.31, 29.58], [3.12, 5.17, 29.29], [2.42, 4.25, 26.08], [6.3, 5.17, 27.52], [1.57, 7.12, 38.48], [6.16, 9.04, 39.38], [5.41, 7.12, 37.15], [3.18, 9.04, 37.1], [2.07, 7.12, 35.18], [6.44, 9.04, 35.2], [5.39, 7.12, 33.29], [3.21, 9.04, 33.29], [2.12, 7.09, 31.35], [6.49, 9.03, 31.39], [5.41, 7.11, 29.49], [3.19, 9.04, 29.47], [1.81, 7.28, 27.67], [6.22, 9.17, 27.47]], "largest_force_eV_per_A": 0.028}, "notes_on_the_results": {"warnings": ["The Fermi level has reached r²SCAN's own conduction band, whose carriers hold it back, so the barriers are less sure. The edges are read just behind the relaxed atoms.", "A negative barrier's size isn't reliable, since the edges were corrected after the charge had settled, and the k-mesh misses the band's extremum. It means that there is little or no barrier, and that the other is about the gap.", "The joined cell has rearranged, moving an atom of Zr in ZrTe by 1.8 Å, and another search could end elsewhere.", "The crystals have begun to react or mix, and the values include that. These atoms have lost at least half of their shortest bonds to their own crystal, and are bonded to the other: 1 Zr of ZrTe (from Te to O)."]}, "run_times": ["structure search with the learned potential PET-MAD and D3 (154 atoms): 344 s on 16 vCPUs (AMD EPYC).", "r²SCAN+rVV10 potentials and edges of a bulk crystal in our DFT code (28 atoms): 10 s on 16 vCPUs (AMD EPYC).", "HSE06 band edges of a bulk crystal in our DFT code (28 atoms): 8 s on 60 vCPUs (AMD EPYC).", "r²SCAN+rVV10 relaxation of a slab in our DFT code, 7 runs (42 to 154 atoms): 67 to 1,758 s each on 16 vCPUs (Intel Xeon).", "r²SCAN+rVV10 single point of a slab in our DFT code, 3 runs (154 atoms): 336 to 490 s each on 60 vCPUs (Intel Xeon).", "r²SCAN+rVV10 single point of a slab in our DFT code, 4 runs (42 to 112 atoms): 65 to 376 s each on 16 vCPUs (Intel Xeon)."]}